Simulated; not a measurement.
{"subject": "Segregation of Be to the Σ5 (310)[001] symmetric tilt boundary of Cu (fcc)", "series": ["Guests at the Σ5 (310)[001] symmetric tilt boundary of Cu (fcc), in which the guest changes", "Be at the grain boundaries of Cu (fcc), in which the boundary changes", "Be at the Σ5 (310)[001] symmetric tilt boundary of fcc metals, in which the host changes"], "method": "Plane-wave PAW r²SCAN, at a cutoff of 450 eV, with no spin–orbit coupling, zero-point energy or entropy. The periodic cell has 160 sites and one guest for every 0.81 nm² of the boundary, 9.1 Å from its images. Its size is fixed, and its second boundary, whose atoms are held, is 11.6 Å away. The learned potential PET-MAD proposed forms at the boundary from 54 starts. r²SCAN relaxed 7 of those forms, mostly the likeliest to be lowest. The perfect crystal, in a cell of 108 sites, was searched likewise. The starts had the guest both on sites and in holes, and an atom that it replaces goes to the perfect crystal. A guest beside a vacancy wasn't tried, and a large one may lie lower there. Relaxations ran to 0.015 eV/Å, looser than the program's default, on 4 k-points with a Gaussian smearing of 0.25 eV. Each energy is a single point on 32 k-points, at a smearing of 0.15 eV, with a search for lower electronic states, extrapolated to no smearing. In those the program solves a few k-points and interpolates to the rest, which isn't its default, and the search's trials take a coarser mesh. The other cells' meshes are about as dense. The other methods are such single points on r²SCAN's lowest structures, scaled to their own volume of Cu: PBEsol (360 eV, lengths × 0.9964) and RPBE (360 eV, lengths × 1.0269). Neighbours are an element's atoms up to 1.25 times as far as its nearest. A Bader charge is left out where the program warned that the basins are ill-defined. A segregation energy is a form's energy less that of the guest's lowest form in the perfect crystal, so a negative one means that the boundary binds it. Whether the guest would dissolve or precipitate isn't tested.", "known_errors": "In our tests on 14 cases in metals, twice the area moved the lowest segregation energy by 0.04 eV on average (6% of the mean size, and at most 0.20 eV), and the change in the work of separation by 0.05 eV on average (5% of the mean size, and at most 0.39 eV). Harder searches on other potentials found a form over 0.05 eV lower, in the bulk or at the boundary, in none of 40 random cases, and on the faces in 1 of 40.", "lab_check": "This sort missed its lab check, of segregation energies in metals. Differences between guests' enthalpies in one metal were off by 0.43 eV, or 139% of their measured size. The median of three of our higher-energy boundaries stood for a polycrystal. Ours is the lowest site's energy at 0 K, while a measurement is made hot, and averages over many sites.", "clean_boundary": {"method": "r²SCAN", "crystal": "fcc", "sigma": 5, "disorientation_deg": 36.87, "energy_J_m2": 0.972, "excess_volume_A": 0.33, "work_of_separation_J_m2": 2.82, "roomiest_hole_radius_A": 2.03, "roomiest_hole_radius_in_the_bulk_A": 1.79, "repeat_in_coincidence_cells": 1, "found_by": "A search of 1,189 trials on interatomic potentials, ranked by the learned PET-MAD, varied the grains' slide, the boundary's number of atoms and its repeat, at the crystal's composition. r²SCAN relaxed the lowest candidates, and this is the lowest of those that ended soundly, or the simplest that ties with it."}, "in_the_perfect_crystal": [{"form": "in place of Cu", "r²SCAN": {"site_without_the_guest": {"neighbours": "12 Cu at a mean 2.53 Å", "Voronoi_volume_A3": 11.4}, "guest_to_neighbours_A": {"Cu": [2.49, 2.49, 2.49, 2.49, 2.49, 2.49, 2.49, 2.49, 2.49, 2.49, 2.49, 2.49]}, "guest_Voronoi_volume_A3": 11.0, "largest_move_of_the_host_A": 0.04, "guest_Bader_charge_e": 1.26}}], "at_the_boundary": [{"form": "interstitial, on the plane", "such_places_per_nm2": 4.95, "r²SCAN": {"nearest_site_of_the_clean_cell_A": 1.99, "guest_to_neighbours_A": {"Cu": [2.18, 2.18, 2.21, 2.24, 2.24, 2.24, 2.25, 2.4, 2.4]}, "guest_Voronoi_volume_A3": 9.0, "largest_move_of_the_host_A": 0.19, "guest_Bader_charge_e": 1.47, "segregation_energy_eV": -0.51}}, {"form": "in place of Cu, on the plane (the tightest site)", "such_places_per_nm2": 4.95, "r²SCAN": {"site_without_the_guest": {"neighbours": "10 Cu at a mean 2.47 Å", "Voronoi_volume_A3": 11.4}, "guest_to_neighbours_A": {"Cu": [2.33, 2.33, 2.33, 2.33, 2.34, 2.34, 2.46, 2.46, 2.48, 2.48]}, "guest_Voronoi_volume_A3": 10.3, "largest_move_of_the_host_A": 0.12, "guest_Bader_charge_e": 1.31, "segregation_energy_eV": -0.24}}, {"form": "in place of Cu, 1.1 Å from the plane", "such_places_per_nm2": 9.89, "r²SCAN": {"site_without_the_guest": {"neighbours": "10 Cu at a mean 2.49 Å", "Voronoi_volume_A3": 11.9}, "guest_to_neighbours_A": {"Cu": [2.22, 2.31, 2.35, 2.36, 2.36, 2.45, 2.45, 2.46, 2.6, 2.61]}, "guest_Voronoi_volume_A3": 10.8, "largest_move_of_the_host_A": 0.14, "guest_Bader_charge_e": 1.37, "segregation_energy_eV": -0.18}}, {"form": "in place of Cu, 2.7 Å from the plane", "such_places_per_nm2": 9.89, "r²SCAN": {"site_without_the_guest": {"neighbours": "12 Cu at a mean 2.55 Å", "Voronoi_volume_A3": 11.6}, "guest_to_neighbours_A": {"Cu": [2.35, 2.36, 2.42, 2.42, 2.44, 2.46, 2.51, 2.51, 2.51, 2.51, 2.59]}, "guest_Voronoi_volume_A3": 10.9, "largest_move_of_the_host_A": 0.16, "guest_Bader_charge_e": 1.34, "segregation_energy_eV": -0.04}}, {"form": "in place of Cu, 2.1 Å from the plane", "such_places_per_nm2": 9.89, "r²SCAN": {"site_without_the_guest": {"neighbours": "12 Cu at a mean 2.56 Å", "Voronoi_volume_A3": 11.8}, "guest_to_neighbours_A": {"Cu": [2.35, 2.35, 2.41, 2.41, 2.46, 2.46, 2.47, 2.47, 2.47, 2.48]}, "guest_Voronoi_volume_A3": 11.0, "largest_move_of_the_host_A": 0.2, "guest_Bader_charge_e": 1.34, "segregation_energy_eV": 0.0}}, {"form": "in place of Cu, 3.3 Å from the plane", "such_places_per_nm2": 9.89, "r²SCAN": {"site_without_the_guest": {"neighbours": "12 Cu at a mean 2.53 Å", "Voronoi_volume_A3": 11.4}, "guest_to_neighbours_A": {"Cu": [2.38, 2.46, 2.47, 2.47, 2.49, 2.49, 2.5, 2.51, 2.52, 2.52, 2.54, 2.54]}, "guest_Voronoi_volume_A3": 10.9, "largest_move_of_the_host_A": 0.08, "guest_Bader_charge_e": 1.29, "segregation_energy_eV": 0.02}}, {"form": "in place of Cu, on the plane (the roomiest site)", "such_places_per_nm2": 4.95, "r²SCAN": {"site_without_the_guest": {"neighbours": "14 Cu at a mean 2.75 Å", "Voronoi_volume_A3": 14.1}, "guest_off_that_site_A": 0.44, "guest_to_neighbours_A": {"Cu": [2.46, 2.46, 2.52, 2.52, 2.53, 2.53, 2.53, 2.54, 2.86, 2.86, 3.02]}, "guest_Voronoi_volume_A3": 13.5, "largest_move_of_the_host_A": 0.1, "guest_Bader_charge_e": 1.17, "segregation_energy_eV": 0.42}}], "lowest_form": {"segregation_energy_eV": {"r²SCAN": -0.51, "PBEsol": -0.54, "RPBE": -0.51}, "agreement": "The methods agree on the sign. In r²SCAN, PBEsol and RPBE the boundary binds the guest. They span 0.03 eV, or 6% of the largest."}, "cohesion": {"method": "The cell is parted at the weakest cut that was found for the clean boundary (others may be as weak) by 13 Å of vacuum, with a dipole correction, and relaxed. The change in the work of separation is the guest's energy on the faces less that in its lowest form at the boundary (Rice and Wang's measure), so a positive one strengthens it and a negative one embrittles it. This is ideal brittle parting, with no plasticity, and it matters only as far as the guest gathers there. r²SCAN relaxed 9 of the potential's forms on the faces.", "lab_check": "This sort passed its lab check, of the sign of a guest's effect on cohesion in metals. Most of those measurements are loose, and the size of the change is unchecked.", "with_the_guest_in_its_lowest_form_on_or_just_under_either_face": {"form": "in place of Cu, 2.1 Å beneath the outermost plane of a face", "r²SCAN": {"site_without_the_guest": {"neighbours": "12 Cu at a mean 2.52 Å", "Voronoi_volume_A3": 11.2}, "guest_to_neighbours_A": {"Cu": [2.29, 2.43, 2.43, 2.45, 2.46, 2.49, 2.49, 2.5, 2.5, 2.5, 2.59, 2.59]}, "guest_Voronoi_volume_A3": 10.7, "largest_move_of_the_host_A": 0.14, "guest_Bader_charge_e": 1.35, "change_in_work_function_eV": -0.01, "segregation_energy_eV": -0.05}, "change_in_work_of_separation_eV_per_guest": {"r²SCAN": 0.46, "PBEsol": 0.48, "RPBE": 0.46}, "at_this_coverage": {"r²SCAN": {"J_m2": 0.09, "percent_of_the_clean_work": 3.2}}, "agreement": "The methods agree on the sign. In r²SCAN, PBEsol and RPBE it raises the work of separation of the boundary. They span 0.02 eV, or 4% of the largest."}, "with_the_guest_left_where_that_cut_finds_it": {"form": "added, 0.2 Å beyond the outermost plane of a face", "r²SCAN": {"guest_to_neighbours_A": {"Cu": [2.17, 2.22, 2.23, 2.3, 2.38, 2.38]}, "largest_move_of_the_host_A": 0.15, "change_in_work_function_eV": 0.05, "segregation_energy_eV": -0.02}, "change_in_work_of_separation_eV_per_guest": {"r²SCAN": 0.49, "PBEsol": 0.53, "RPBE": 0.63}, "at_this_coverage": {"r²SCAN": {"J_m2": 0.1, "percent_of_the_clean_work": 3.4}}, "agreement": "The methods agree on the sign. In r²SCAN, PBEsol and RPBE it raises the work of this parting, which isn't the easiest. They span 0.14 eV, or 22% of the largest."}}, "structure": {"about": "The lowest form at the boundary, relaxed in r²SCAN, in Å, from the guest outwards. The boundary is normal to z.", "cell": [[7.151, 5.654, 0.0], [-7.151, 5.654, 0.0], [0.0, 0.0, 23.268]], "atoms": "Be 0.00 0.00 0.00; Cu 0.00 1.32 1.73; Cu 0.00 1.31 -1.74; Cu 0.00 -2.21 -0.02; Cu -1.84 -0.52 1.16; Cu 1.85 -0.52 1.16; Cu 1.84 -0.52 -1.17; Cu -1.84 -0.53 -1.17; Cu -1.68 1.71 -0.01; Cu 1.68 1.71 -0.01; Cu 0.00 -1.06 2.67; Cu 0.00 -1.06 -2.69; Cu 0.00 3.65 0.00; Cu 1.80 0.69 3.32; Cu -1.81 0.69 3.32; Cu 1.80 0.68 -3.33; Cu -1.81 0.68 -3.33; Cu 1.80 -2.74 2.10; Cu -1.80 -2.74 2.10; Cu 1.80 -2.74 -2.12; Cu -1.80 -2.75 -2.12; Cu -1.81 2.95 2.11; Cu 1.81 2.95 2.11; Cu 1.81 2.95 -2.12; Cu -1.81 2.95 -2.12; Cu -3.55 1.24 1.55; Cu 3.55 1.24 1.56; Cu 3.55 1.24 -1.57; Cu -3.55 1.24 -1.57; Cu 3.63 -2.13 -0.01; Cu -3.64 -2.13 -0.01; Cu 1.81 -3.93 -0.01; Cu -1.82 -3.93 -0.01; Cu 0.00 2.39 3.89; Cu 0.00 2.39 -3.91; Cu -3.58 -1.05 2.74; Cu 3.58 -1.05 2.74; Cu 3.58 -1.06 -2.75; Cu -3.58 -1.06 -2.75; Cu 0.00 -4.44 1.54; Cu 0.00 -4.44 -1.56; Cu 0.00 0.10 4.96; Cu 0.00 0.10 -4.98; Cu 1.78 -1.60 4.39; Cu -1.78 -1.60 4.39; Cu 1.78 -1.61 -4.40; Cu -1.78 -1.61 -4.40; Cu 0.00 -3.30 3.81; Cu 0.00 -3.30 -3.83; Cu 0.00 4.59 2.69; Cu 0.00 4.58 -2.70; Cu 5.33 -0.49 1.14; Cu 5.33 -0.49 -1.16; Cu -5.34 -0.49 1.15; Cu -5.34 -0.49 -1.16; Cu 3.58 2.36 3.84; Cu -3.58 2.36 3.84; Cu 3.58 2.35 -3.85; Cu -3.58 2.36 -3.85; Cu 1.79 1.80 5.56; Cu -1.80 1.80 5.56; Cu 1.79 1.80 -5.57; Cu -1.80 1.80 -5.57; Cu 3.58 0.10 4.99; Cu -3.58 0.10 4.99; Cu 3.58 0.10 -5.00; Cu -3.58 0.10 -5.00; Cu 1.78 4.05 4.41; Cu -1.79 4.05 4.41; Cu 1.78 4.05 -4.42; Cu -1.79 4.05 -4.42; Cu 5.36 0.68 3.29; Cu -5.36 0.68 3.29; Cu 5.36 0.67 -3.30; Cu -5.37 0.67 -3.30; Cu 0.00 -2.17 6.09; Cu -0.01 -2.17 -6.10; Cu 1.78 -0.47 6.66; Cu -1.79 -0.47 6.66; Cu 1.78 -0.47 -6.67; Cu -1.79 -0.47 -6.67; Cu 1.78 -3.86 5.54; Cu -1.79 -3.86 5.54; Cu 1.78 -3.86 -5.55; Cu -1.79 -3.86 -5.55; Cu 0.00 3.49 6.12; Cu -0.01 3.49 -6.13; Cu -0.01 1.23 7.24; Cu -0.01 1.23 -7.25; Cu 3.57 -2.17 6.10; Cu -3.57 -2.17 6.10; Cu 3.56 -2.17 -6.11; Cu -3.58 -2.17 -6.11; Cu 0.00 -5.56 4.97; Cu 0.00 -5.56 -4.98; Cu 3.57 1.23 7.25; Cu -3.58 1.23 7.25; Cu 3.57 1.23 -7.26; Cu -3.58 1.23 -7.26; Cu -0.01 -1.06 8.34; Cu -0.01 -1.06 -8.35; Cu 1.78 -2.73 7.80; Cu -1.79 -2.73 7.80; Cu 1.78 -2.73 -7.82; Cu -1.79 -2.73 -7.81; Cu -0.01 -4.42 7.24; Cu -0.01 -4.43 -7.25; Cu 1.79 2.92 7.81; Cu -1.80 2.92 7.81; Cu 1.79 2.92 -7.82; Cu -1.80 2.92 -7.82; Cu 5.36 -0.47 6.67; Cu -5.37 -0.47 6.67; Cu 5.36 -0.47 -6.68; Cu -5.37 -0.47 -6.68; Cu 1.78 0.69 8.93; Cu -1.79 0.68 8.93; Cu 3.57 -1.05 8.34; Cu -3.58 -1.05 8.34; Cu 1.78 0.68 -8.94; Cu -1.79 0.69 -8.94; Cu 3.57 -1.06 -8.35; Cu -3.58 -1.06 -8.35; Cu -0.01 4.60 8.35; Cu -0.01 4.60 -8.36; Cu 0.00 2.35 9.53; Cu -0.01 2.35 -9.54; Cu -0.01 -3.31 9.53; Cu -0.01 -3.31 -9.54; Cu 1.78 -1.61 10.06; Cu -1.80 -1.61 10.06; Cu 1.78 -1.61 -10.08; Cu -1.80 -1.61 -10.08; Cu 5.36 0.69 8.93; Cu -5.37 0.69 8.93; Cu 5.36 0.69 -8.94; Cu 3.57 2.35 9.53; Cu -3.58 2.35 9.53; Cu -5.37 0.69 -8.94; Cu 3.57 2.35 -9.54; Cu -3.58 2.35 -9.54; Cu -0.01 0.12 10.48; Cu -0.01 0.12 -10.49; Cu 1.78 4.05 10.06; Cu -1.80 4.05 10.06; Cu 1.78 4.05 -10.08; Cu -1.80 4.05 -10.08; Cu 3.57 0.12 10.48; Cu -3.58 0.12 10.48; Cu 3.57 0.12 -10.49; Cu -3.58 0.12 -10.49; Cu -0.01 -2.11 11.63; Cu -0.01 -5.53 10.48; Cu -0.01 -5.53 -10.49; Cu 1.78 1.70 11.63; Cu -1.80 1.70 11.63; Cu -0.01 3.54 11.63; Cu 3.57 -2.12 11.63; Cu -3.58 -2.12 11.63; Cu 1.78 -3.95 11.63; Cu -1.80 -3.95 11.63"}, "run_times": ["relaxations with the learned potential PET-MAD, which propose the guest's sites, 4 runs (108 to 160 atoms): 132 to 214 s each on 16 vCPUs (AMD EPYC, Intel Xeon).", "r²SCAN relaxation, 12 runs (108 to 161 atoms): 95 to 774 s each on 8 vCPUs (AMD EPYC, Intel Xeon).", "r²SCAN single point, with a search for lower electronic states, in the DFT code, 9 runs (108 to 161 atoms): 354 to 3,247 s each on 16 vCPUs (AMD EPYC, Intel Xeon).", "PBEsol stresses of the perfect crystal, for its lattice, in the DFT code (1 atoms): 4 s on 16 vCPUs (AMD EPYC).", "PBEsol single point, with a search for lower electronic states, in the DFT code, 2 runs (108 atoms): 319 to 367 s each on 8 vCPUs (AMD EPYC).", "RPBE stresses of the perfect crystal, for its lattice, in the DFT code (1 atoms): 5 s on 16 vCPUs (AMD EPYC).", "RPBE single point, with a search for lower electronic states, in the DFT code, 2 runs (108 atoms): 466 to 1,166 s each on 8 vCPUs (AMD EPYC, Intel Xeon).", "r²SCAN single point, with a search for lower electronic states, in the DFT code, 2 runs (160 atoms): 67 to 87 s each on one H200.", "PBEsol single point, with a search for lower electronic states, in the DFT code, 4 runs (160 to 161 atoms): 26 to 35 s each on one H100.", "RPBE single point, with a search for lower electronic states, in the DFT code, 3 runs (160 to 161 atoms): 32 to 41 s each on one H100.", "RPBE single point, with a search for lower electronic states, in the DFT code (160 atoms): 26 s on one H200.", "r²SCAN relaxation, 5 runs (160 to 161 atoms): 147 to 451 s each on 16 vCPUs (AMD EPYC, AMD EPYC 9755, Intel Xeon 6975P-C, Intel Xeon Platinum 8488C).", "r²SCAN relaxation, 12 runs (159 to 161 atoms): 11 to 20 s each on one H100.", "r²SCAN single point, with a search for lower electronic states, in the DFT code, 3 runs (160 to 161 atoms): 74 to 81 s each on one H100.", "PBEsol single point, with a search for lower electronic states, in the DFT code (160 atoms): 970 s on 16 vCPUs (AMD EPYC).", "RPBE single point, with a search for lower electronic states, in the DFT code (160 atoms): 917 s on 16 vCPUs (AMD EPYC)."]}